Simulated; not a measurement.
{"material": "amorphous Si₃₆Al₃₄Sc₂₃Mg₇ oxynitride with 13% N", "family": "silicate, aluminate and oxynitride glasses", "design": {"Al": 34, "Mg": 7, "Sr": 0, "La": 0, "Y": 0, "Sc": 23, "Ta": 0, "Ti": 0, "nitrogen": 13}, "nominal_atomic_percent": {"Si": 14.15, "Al": 13.36, "Sc": 9.04, "Mg": 2.75, "O": 52.81, "N": 7.89}, "method": "One small cell of this glass, which a learned potential quenched from the melt. r²SCAN in the DFT code relaxed the atoms without spin, in a cell whose volume the potential had set, and HSE06 was run on the result. A gap lies between a cell's highest filled and lowest empty levels at Γ, so tail and defect states count. The formation energy is from the elements' crystals and O₂ and N₂ molecules, with no correction. The quench is many orders of magnitude faster than any real melt's, and the glass has no hydrogen or pores, so a deposited film may be denser or lighter. This composition may crystallise, unmix or lose nitrogen when it is really melted.", "check_against_measurements": "None of these values has been checked against measurements.", "atoms_in_the_cell": {"Al": 10, "Mg": 2, "N": 6, "O": 42, "Sc": 8, "Si": 11}, "shows_crystalline_order": false, "formation_energy_ev_per_atom": -2.921, "r2scan_gap_ev": 3.881, "hse06_gap_ev": 4.939, "relaxation": {"converged": true, "steps": 7, "energy_change_ev": -0.14, "largest_force_left_ev_per_angstrom": 0.059}, "structure_from_the_learned_potential": {"cubic_cell_side_angstrom": 9.911, "positions_angstrom": {"Al": [[7.413, 2.619, 6.495], [3.176, 9.417, 7.316], [0.726, 8.684, 3.329], [2.506, 3.586, 7.825], [0.413, 1.225, 1.407], [5.369, 2.797, 4.152], [0.313, 0.962, 7.818], [5.659, 0.124, 9.755], [3.24, 5.082, 1.08], [9.27, 6.281, 4.314]], "Mg": [[3.912, 6.169, 7.905], [6.15, 5.565, 3.322]], "N": [[1.463, 5.234, 1.051], [8.058, 6.934, 7.526], [8.608, 2.473, 4.918], [6.345, 8.943, 6.322], [9.145, 4.741, 3.098], [4.163, 6.432, 2.028]], "O": [[6.744, 3.462, 3.237], [4.541, 1.447, 0.615], [1.97, 3.483, 4.708], [6.337, 1.882, 8.071], [2.99, 4.855, 6.621], [4.809, 7.521, 4.353], [5.805, 2.111, 5.751], [6.887, 4.028, 9.698], [4.537, 0.156, 8.291], [7.49, 6.197, 4.772], [3.47, 4.62, 9.209], [0.757, 0.38, 4.329], [8.878, 9.475, 7.164], [9.859, 9.497, 1.884], [2.071, 1.648, 1.805], [1.288, 6.745, 8.495], [4.017, 3.595, 1.597], [4.128, 1.744, 3.412], [9.038, 2.342, 2.01], [0.068, 5.654, 5.847], [2.603, 6.039, 4.228], [5.277, 8.843, 1.119], [4.024, 2.645, 7.79], [3.754, 7.856, 6.778], [1.46, 9.459, 7.505], [1.474, 2.197, 6.923], [2.471, 8.416, 3.231], [7.601, 9.598, 3.452], [7.107, 0.918, 0.636], [0.016, 7.025, 2.689], [9.728, 8.038, 4.88], [5.628, 6.268, 6.542], [4.56, 4.342, 4.46], [6.833, 6.78, 1.532], [0.084, 1.29, 9.574], [0.863, 4.188, 8.393], [8.852, 2.229, 7.514], [5.233, 6.597, 9.438], [3.748, 0.699, 6.095], [6.995, 8.847, 9.067], [7.489, 4.374, 6.777], [9.206, 5.745, 0.279]], "Sc": [[7.772, 9.163, 1.647], [0.233, 7.567, 6.921], [8.081, 2.279, 9.54], [5.056, 3.223, 9.511], [8.658, 0.147, 4.956], [7.275, 5.995, 9.46], [2.267, 1.485, 4.87], [0.079, 3.651, 6.165]], "Si": [[5.201, 7.8, 5.936], [0.027, 5.587, 1.878], [3.465, 7.185, 3.425], [7.257, 5.919, 6.38], [3.042, 4.681, 4.998], [7.462, 8.601, 7.531], [3.629, 2.006, 1.855], [8.43, 3.18, 3.326], [0.815, 5.487, 9.388], [5.293, 7.245, 1.04], [4.944, 1.422, 7.124]]}}, "structure_relaxed_by_dft": {"cubic_cell_side_angstrom": 9.911, "positions_angstrom": {"Al": [[7.382, 2.62, 6.563], [3.168, 9.438, 7.288], [0.703, 8.665, 3.331], [2.481, 3.605, 7.804], [0.415, 1.184, 1.446], [5.391, 2.775, 4.134], [0.307, 0.958, 7.847], [5.665, 0.125, 9.724], [3.254, 5.084, 1.062], [9.283, 6.27, 4.328]], "Mg": [[4.02, 6.145, 7.85], [6.249, 5.529, 3.282]], "N": [[1.483, 5.234, 1.067], [8.046, 6.944, 7.529], [8.594, 2.466, 4.959], [6.445, 8.928, 6.22], [9.176, 4.704, 3.149], [4.165, 6.446, 1.997]], "O": [[6.766, 3.451, 3.222], [4.488, 1.407, 0.589], [1.989, 3.47, 4.666], [6.294, 1.918, 8.059], [2.996, 4.861, 6.594], [4.811, 7.574, 4.316], [5.797, 2.122, 5.752], [6.871, 4.022, 9.735], [4.553, 0.156, 8.241], [7.499, 6.173, 4.764], [3.505, 4.666, 9.189], [0.729, 0.377, 4.311], [8.898, 9.479, 7.175], [9.802, 9.473, 1.905], [2.066, 1.612, 1.89], [1.186, 6.773, 8.54], [3.995, 3.569, 1.551], [4.157, 1.732, 3.389], [9.03, 2.32, 2.015], [0.077, 5.656, 5.866], [2.637, 6.025, 4.208], [5.358, 8.844, 1.122], [3.984, 2.657, 7.806], [3.792, 7.885, 6.761], [1.463, 9.466, 7.523], [1.44, 2.224, 6.924], [2.454, 8.407, 3.23], [7.496, 9.72, 3.46], [7.077, 0.966, 0.637], [0.03, 6.985, 2.706], [9.67, 8.042, 4.867], [5.635, 6.295, 6.507], [4.581, 4.323, 4.441], [6.845, 6.756, 1.551], [0.099, 1.294, 9.613], [0.874, 4.19, 8.428], [8.827, 2.237, 7.585], [5.298, 6.622, 9.426], [3.704, 0.74, 6.076], [6.985, 8.905, 9.025], [7.466, 4.388, 6.804], [9.197, 5.67, 0.319]], "Sc": [[7.704, 9.23, 1.691], [0.22, 7.549, 6.933], [8.144, 2.306, 9.64], [5.039, 3.196, 9.514], [8.601, 0.099, 4.966], [7.297, 5.957, 9.471], [2.26, 1.474, 4.77], [0.04, 3.637, 6.2]], "Si": [[5.227, 7.834, 5.89], [0.044, 5.546, 1.909], [3.471, 7.19, 3.408], [7.261, 5.926, 6.371], [3.06, 4.658, 4.97], [7.476, 8.62, 7.518], [3.627, 1.986, 1.851], [8.445, 3.156, 3.353], [0.807, 5.487, 9.417], [5.329, 7.243, 1.036], [4.905, 1.456, 7.107]]}}, "run_times": ["a learned potential's quench at 7 K/ps in LAMMPS, 4 melts to a run, 4 runs (397 to 402 atoms): 4,326 to 4,376 s each on 4 vCPUs (AMD EPYC).", "a learned potential's quench of 6 small cells in LAMMPS (79 atoms): 222 s on 4 vCPUs (AMD EPYC).", "r²SCAN relaxation, 6 runs (79 to 81 atoms): 34 to 106 s each on 16 vCPUs (AMD EPYC, Intel Xeon).", "r²SCAN single point, 6 runs (79 to 81 atoms): 6 to 19 s each on 16 vCPUs (AMD EPYC, Intel Xeon).", "HSE06 single point, 6 runs (79 to 81 atoms): 14 to 18 s each on 16 vCPUs (AMD EPYC, Intel Xeon)."]}